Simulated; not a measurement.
{"film": "amorphous Ga–Zn oxide (Ga:Zn = 2:1)", "defect": "one added F", "series": "Added F atoms in amorphous Ga–Zn oxide (Ga:Zn = 2:1), from site to site", "method": "Plane-wave PAW DFT in our DFT code, at the one k-point (¼, ¼, ¼) and at the film's own fixed lattice. r²SCAN found the structures, with the middle of a smooth cutoff at 330 eV in the searches and then at 540 eV. HSE06, DD-PBE0 and HISS are single points at those structures, at 510 eV. DD-PBE0 has 1/ε∞ = 0.313 of exact exchange, by the film's calculated ε∞, and HISS is a double range-separated hybrid. An even number of electrons was relaxed without spin, and then tested for a lower magnetic state in r²SCAN, but not in the hybrids. \"HSE06, relaxed\" is no single point, but has each structure converged again in HSE06. At each charge DFT relaxed starting structures about the site. Where a first round of those gave a form of the wanted sort, with an even number of electrons, a learned potential proposed more. The lowest form of that sort was taken, which needn't be the lowest in the cell. Where hops were searched, it then settled, step by step, into any lower minimum that it reaches with its charge kept, either over less than 0.2 eV or, if that minimum is no hop away, by a way no higher than its lowest hop. The film wasn't annealed about it. Only the ion F⁻ was searched, between the film's atoms or in the place of an O that it pushes out. The first starts lay within about 3.5 Å of the chosen O, and were followed wherever they relaxed to. A hop moves the defect by over 1.5 Å, or changes which anions are bonded to each other. It keeps its charge all the way, and in r²SCAN has a barrier back of at least 0.15 eV. Ways on which the charge leaves for a band weren't aimed at, and don't count. A move of under 2.5 Å counts only if the ion both loses a metal and gains one. Changing places with an O was hardly searched. A hop may only cross the void that it's in, and leaving that can take several times as much, so the lowest doesn't show how mobile it is. A hop's barrier is r²SCAN's highest saddle over the start, with no zero-point energy or correction for images. Where it has several, those within 0.1 eV of that one were tested too, and some lower ones, as where its prefactor is large. Its rate adds the waiting time over any of them that lengthens the wait by a quarter or more in some method. An untested one may still be the slowest. A rate is along that one way, and counts no time in any minimum but the start. A hop's end may fall further. A single hop may be undone, so these aren't the activation energies of diffusion. Climbing-image nudged elastic bands (NEBs) ran towards the likeliest neighbouring minima. A saddle was sought at each hump, and any that converged was relaxed down both sides, until saddles, or NEBs with no hump, joined the two ends, or a few rounds had run. The lowest hops found are given, with each sort of end in turn. Rates are from harmonic transition-state theory with quantum modes and no thermal expansion, times Skodje and Truhlar's tunnelling factor for a parabolic barrier. A prefactor is one saddle's rate divided by exp(−barrier/kT), so it includes the zero-point energy, which the barrier leaves out. Every method's rate has r²SCAN's prefactor, in which any other mode within 15 cm⁻¹ of zero counts as 15. The modes are the whole cell's, at the lower cutoff. Structures and charges are r²SCAN's. A way that was still unjoined after a few rounds of NEBs was dropped, unless those put it under every joined hop, in which case more were run. In, Ga and Zn count as bonded to O, F or N within 2.65, 2.35 and 2.5 Å, and to Cl within 0.35 more. Two anions are bonded within 2.1 Å, or 2.3 with Cl. A metal's count of O leaves out an added O₂. Its bond to O is broken or made if it passes that length by 0.15 Å on both sides.", "film's_making": "The film is modelled by 8 cubic, periodic and stoichiometric cells of 168 atoms, with no surface and no hydrogen of their own. A learned potential cooled each from a melt, at 10 K/ps from 1,900 to 700 K, at no pressure. r²SCAN relaxed the cells to zero pressure, though a cube keeps a shear stress of about 1 GPa, and aged them: it put a vacancy (neutral, and +2) or a proton at each O, or a hydride beside each metal atom, relaxed, undid that and relaxed again, and kept any form that was over 0.04 eV lower with no O–O or metal–metal bond. A wider search can still find lower ones. A sputtered or ALD film isn't made so, and its structure may differ.", "known_errors": "At 14 sites of seven such defects in two compositions, r²SCAN's search was repeated with about twice the starts and paths. Two, of F and Cl in an O's place, found lower starts and hadn't ended. Of the others' 14 lowest barriers, eight stayed within 0.05 eV, and six fell, by 3 to 23%, so a lower hop is often missed. Converged again in cells four times as large, in r²SCAN at the lower cutoff, 13 barriers moved by 0.06 eV (root mean square; 4% of their mean), and one of them by about 20%. Another, which moves 26 atoms, didn't converge there. At the same structures, 94 r²SCAN barriers, none of them O₂'s, differed in VASP by 0.05 eV (root mean square; 4% of their mean), and the oxide ion's by 9%. Against the RPA at the same structures, 131 barriers of F, Cl, N₂ and the oxide ion differed by 8% in r²SCAN, 4% in HSE06, 5% in DD-PBE0 and 14% in HISS (root mean squares, over their mean of 1.3 eV). These defects' prefactors weren't tested, and nor was the harmonic approximation.", "lab_check": "We know of no measured barrier or rate that is surely this defect's, so these values are unchecked.", "cell": {"atoms": "Ga48 Zn24 O96", "side_Å": 12.83, "film's_density_g/cm³": 5.08}, "site": "cell 1, site 127, an O that was chosen at random, apart from its cell's others", "charges": [{"charge": "−1", "start": {"it_is": "a fluoride ion", "its_anions": [{"atom": "F", "its_metals_(and_how_many_O_each_has)": "Ga at 1.89 Å (3 O), Zn at 2.16 Å (4 O)", "Bader_charge_e": -0.8}]}, "search": "42 relaxations at neighbouring places, 35 NEBs and 47 saddles, some of which may be the same", "hops": [{"hop": "F moves to another place", "its_move_Å": 2.23, "its_metals": {"kept": "Ga", "lost": "Zn", "gained": "Ga"}, "saddles_on_the_way": 1, "film's_change": {"furthest_move": "F by 2.23 Å", "move_over_0.5_Å": "1 F and 2 O"}, "saddle": {"its_unstable_mode_moves_most": "F", "its_anions": [{"atom": "F", "its_metals_(and_how_many_O_each_has)": "Ga at 1.89 Å (4 O), Ga at 2.20 Å (4 O), Ga at 2.31 Å (4 O)", "Bader_charge_e": -0.82}], "atoms_within_3.5_Å_of_the_moving_F_xyz": "F 0.00 0.00 0.00; Ga 0.88 1.47 -0.81; Ga -1.82 0.17 -1.22; O -1.90 -1.29 -0.05; Ga -0.51 -2.03 0.98; O -0.68 1.56 -1.77; O 1.25 -1.71 1.40; O 2.47 0.52 -0.69; O 0.73 2.43 0.71; Ga 2.56 -1.06 0.27; Zn -0.67 2.20 2.00; O -3.12 1.12 -0.20; O 1.09 -0.79 -3.11; O -1.23 -1.72 2.75", "imaginary_wavenumber_cm⁻¹": 103}, "end": {"it_is": "a fluoride ion", "its_anions": [{"atom": "F", "its_metals_(and_how_many_O_each_has)": "Ga at 1.91 Å (3 O), Ga at 2.21 Å (4 O)", "Bader_charge_e": -0.81}]}, "end_over_the_start_eV": {"r²SCAN": 0.48, "HSE06": 0.53, "DD-PBE0": 0.55, "HISS": 0.59, "HSE06, relaxed": 0.52}, "barrier_eV": {"r²SCAN": 0.75, "HSE06": 0.81, "DD-PBE0": 0.83, "HISS": 0.88, "HSE06, relaxed": 0.81}, "barrier's_range_across_methods": {"eV": 0.13, "percent_of_their_mean": 16}, "zero-point_change_eV": -0.01, "rates": {"100 °C": {"prefactor_THz": 11.0, "log10_of_the_rate_per_second": {"r²SCAN": 2.9, "HSE06": 2.1, "DD-PBE0": 1.9, "HISS": 1.1, "HSE06, relaxed": 2.2}, "range_in_decades": 1.8}, "250 °C": {"prefactor_THz": 11.0, "log10_of_the_rate_per_second": {"r²SCAN": 5.8, "HSE06": 5.2, "DD-PBE0": 5.1, "HISS": 4.5, "HSE06, relaxed": 5.3}, "range_in_decades": 1.3}, "400 °C": {"prefactor_THz": 11.0, "log10_of_the_rate_per_second": {"r²SCAN": 7.4, "HSE06": 7.0, "DD-PBE0": 6.8, "HISS": 6.4, "HSE06, relaxed": 7.0}, "range_in_decades": 1.0}}}, {"hop": "F moves to another place", "its_move_Å": 4.23, "its_metals": {"kept": "none", "lost": "GaZn", "gained": "Ga3"}, "saddles_on_the_way": 3, "film's_change": {"furthest_move": "F by 4.23 Å", "move_over_0.5_Å": "1 F and 3 O", "bonds_broken": "1 Ga–O", "bonds_made": "1 Ga–O"}, "saddle": {"its_unstable_mode_moves_most": "F", "its_anions": [{"atom": "F", "its_metals_(and_how_many_O_each_has)": "Ga at 1.93 Å (4 O), Ga at 2.25 Å (4 O), Ga at 2.26 Å (4 O)", "Bader_charge_e": -0.81}], "atoms_within_3.5_Å_of_the_moving_F_xyz": "F 0.00 0.00 0.00; Ga -1.28 -1.10 -0.93; Ga 0.30 -1.34 1.79; Ga -0.12 1.84 -1.31; O -0.62 0.18 -2.26; O 1.00 0.32 2.13; O -1.19 -1.99 0.86; Zn 2.14 1.14 0.88; O 1.21 2.51 -0.17; O 2.01 -1.47 -1.59; O -1.44 2.76 -0.34; Ga 0.83 -0.73 -2.95; O -3.01 -0.74 -0.66; O -1.99 0.81 2.35; O 1.58 -2.64 1.30; Zn -2.70 -1.02 1.82; O -0.90 -2.58 -2.05", "imaginary_wavenumber_cm⁻¹": 105}, "end": {"it_is": "a fluoride ion", "its_anions": [{"atom": "F", "its_metals_(and_how_many_O_each_has)": "Ga at 2.07 Å (4 O), Ga at 2.10 Å (4 O), Ga at 2.13 Å (5 O)", "Bader_charge_e": -0.81}]}, "end_over_the_start_eV": {"r²SCAN": 0.31, "HSE06": 0.34, "DD-PBE0": 0.33, "HISS": 0.33}, "barrier_eV": {"r²SCAN": 0.75, "HSE06": 0.76, "DD-PBE0": 0.78, "HISS": 0.81, "HSE06, relaxed": 0.77}, "barrier's_range_across_methods": {"eV": 0.06, "percent_of_their_mean": 8}, "zero-point_change_eV": -0.01, "rates": {"100 °C": {"prefactor_THz": 7.1, "log10_of_the_rate_per_second": {"r²SCAN": 2.7, "HSE06": 2.6, "DD-PBE0": 2.3, "HISS": 1.9, "HSE06, relaxed": 2.5}, "range_in_decades": 0.8}, "250 °C": {"prefactor_THz": 7.0, "log10_of_the_rate_per_second": {"r²SCAN": 5.6, "HSE06": 5.5, "DD-PBE0": 5.3, "HISS": 5.0, "HSE06, relaxed": 5.5}, "range_in_decades": 0.6}, "400 °C": {"prefactor_THz": 6.9, "log10_of_the_rate_per_second": {"r²SCAN": 7.2, "HSE06": 7.1, "DD-PBE0": 7.0, "HISS": 6.7, "HSE06, relaxed": 7.1}, "range_in_decades": 0.4}}, "notes": ["At the end, relaxing in HSE06 led to another structure, with a move of 1.4 Å, so that has no value."]}], "barriers_of_the_other_hops_that_were_found,_in_r²SCAN_at_the_lower_cutoff_eV": [0.87, 1.08, 1.45, 1.65], "notes": ["r²SCAN's search also met a minimum 0.72 eV under the start, with the defect 5.2 Å away and 6 of the atoms moved by over 0.5 Å."]}], "note_on_the_runs": "A run of rough relaxations has up to four, with the time of all and the steps of the longest.", "run_times": ["rough r²SCAN relaxations of a search, in our DFT code, 12 runs (169 atoms): 185 to 983 s each on 4 vCPUs (AMD EPYC, AMD EPYC 9755, Intel Xeon).", "rough r²SCAN bands, with their saddles and descents, in our DFT code, 35 runs (169 atoms): 148 to 7,356 s each on 4 vCPUs (AMD EPYC, AMD EPYC 9755, Intel Xeon).", "r²SCAN saddle search and single point, in our DFT code, 2 runs (169 atoms): 223 to 254 s each on 8 vCPUs (AMD EPYC).", "single points in HSE06, DD-PBE0, HISS, with the search for lower states, in our DFT code, 4 runs (169 atoms): 37 to 54 s each on one H100.", "HSE06 saddle search and single point, in our DFT code, 2 runs (169 atoms): 25 to 29 s each on one H100.", "r²SCAN relaxation and single point, in our DFT code, 2 runs (169 atoms): 212 to 234 s each on 8 vCPUs (AMD EPYC, AMD EPYC 9755).", "HSE06 relaxation and single point, in our DFT code, 2 runs (169 atoms): 24 to 25 s each on one H100.", "the whole cell's rough r²SCAN force constants, by finite differences, in our DFT code, 3 runs (169 atoms): 198 to 217 s each on one H100."]}